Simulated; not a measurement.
{"formula": "Pt5GeSb", "space_group": "P4/mmm", "property": "plasma frequency and Fermi velocity", "method": {"name": "r²SCAN", "program": "The DFT code and BoltzTraP2 26.3.1", "known_error": "In our tests on 28 metals, its plasma frequencies missed the measured ones by 13% in the median and were mostly too high, most of all in the magnets Fe and FeSn, at 1.7 and 2.6 times the measured."}, "notes": ["BoltzTraP2 interpolated the bands from 1092 irreducible k-points. The sums over the Fermi surface are at 300 K, without spin–orbit coupling. The plasma frequency is Drude's, unscreened. All electrons are taken to have one mean free path λ, which isn't calculated. Correlations that make electrons heavier are left out."], "values": {"plasma_frequency_eV": 4.33, "rms_fermi_velocity_1e5_m_per_s": 4.51, "resistivity_times_mean_free_path_1e-16_ohm_m2": 13.9, "lowest_plasma_frequency_eV": 3.92, "highest_plasma_frequency_eV": 5.05, "resistivity_times_mean_free_path_along_best_axis_1e-16_ohm_m2": 10.7, "resistivity_times_mean_free_path_along_worst_axis_1e-16_ohm_m2": 16.3}, "structure": {"cell": {"a": 3.927, "c": 7.691}, "sites": [["Pt", "1a", 0, 0, 0], ["Pt", "4i", 0, 0.5, 0.259], ["Ge", "1c", 0.5, 0.5, 0], ["Sb", "1b", 0, 0, 0.5]], "relaxed_in": "r²SCAN", "starting_structure": "a guess, made by putting other elements into a known structure and scaling its cell"}, "ground_state": {"method": "r²SCAN", "program": "dft", "energy_above_hull_meV_per_atom": 108, "magnetic_order": "none"}, "notes_on_the_results": {"notes": ["The plasma frequency is 3.92 eV in the ab plane and 5.05 along c, with a root mean square of 4.33. On their own k-mesh, these sums have 0.60 states per eV and atom at the Fermi level.", "The resistivity times λ is 16.3 × 10⁻¹⁶ Ω m² in the ab plane and 10.7 along c, with a harmonic mean of 13.9.", "The remaining notes are on the crystal's structure and ground state.", "Another structure of this formula, one built by analogy in space group P4/mmm too but with its atoms arranged differently, lies 53 meV per atom below the crystal."]}, "run_times": {"this_property": ["r²SCAN single point with band energies, 2 runs (7 atoms, 384 k-points): 16 s (bands at 72 k-points) and 32 s (bands at 175 k-points) on 4 vCPUs (Intel Xeon).", "r²SCAN single point with band energies, 5 runs (7 atoms, 384 k-points): from 6 s (bands at 405 k-points) to 30 s (bands at 1,092 k-points) on 16 vCPUs, summing to 58 s.", "BoltzTraP2, band interpolation and Boltzmann transport, 4 runs (7 atoms, 4 bands): from 5 s (72 irreducible k-points) to 12 s (1,092 irreducible k-points) on 4 vCPUs (Intel Xeon), summing to 32 s.", "Together these used 21 vCPU-minutes."]}}